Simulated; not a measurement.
{"formula": "Tl3(HSeO4)(SeO4)", "space_group": "Cm", "property": "orbital make-up of the electronic states", "method": {"name": "r²SCAN, with Löwdin's projections of the states", "program": "our DFT code", "known_error": "In our tests on 61 crystals, our DFT code and VASP agreed within 0.05 eV on a centre and 1 point on a share nine times in ten, but another choice of orbitals often changes a share by 10 to 60% of itself, and typically moves a centre by 0.1 eV, or by 0.3 for an early metal's d and 0.7 for a metal's p."}, "notes": ["Our DFT code projects the states on free atoms' orbitals, made orthogonal by Löwdin's method, and our own script averages over energy, so counts and shares are approximate.", "A shell's centre is the mean energy of the middle 80% of its filled states, over all its element's atoms, and its marks are the means around their 10% and 90% points. Its count includes its share of the bonds, so a formally empty shell has one too.", "Energies are from the valence-band top, and states are counted down to −12 eV, or −17 for Tl 6s. A shell may have gaps between its marks, so its centre is a mean and needn't be a level. Weight in a distant band can pull a mark far out, and the centre too.", "The shares of the highest filled and the lowest empty state are means over any states that are degenerate with them. Those within 0.3 eV can differ, since a flatter band nearby can outweigh that state.", "The rest of the states lies in shells that aren't named, such as most elements' outer s, or in no orbital, as between the atoms.", "These states are calculated without spin–orbit coupling, which would split Se 4p and Tl 6p.", "The remaining notes are on the crystal's structure and ground state.", "The gap in r²SCAN is typically 20 to 30% too narrow, by our tests.", "With spin–orbit coupling a gap in r²SCAN is usually too narrow, so it needn't be nearer the real one than the gap without."], "caution": "Some of these results are doubtful; see the notes after them.", "values": {"filled_shells": {"Tl 6s": {"electrons_per_atom": 1.9, "centre_eV": -2.23, "lower_mark_eV": -4.4, "upper_mark_eV": -0.3}, "Tl 6p": {"electrons_per_atom": 0.5, "centre_eV": -3.07, "lower_mark_eV": -6.7, "upper_mark_eV": -1.2}, "H 1s": {"electrons_per_atom": 0.4, "centre_eV": -7.4, "lower_mark_eV": -10.4, "upper_mark_eV": -4.2}, "Se 4p": {"electrons_per_atom": 1.5, "centre_eV": -5.5, "lower_mark_eV": -6.9, "upper_mark_eV": -3.9}, "O 2p": {"electrons_per_atom": 4.8, "centre_eV": -2.54, "lower_mark_eV": -6.3, "upper_mark_eV": -0.6}}, "shares_within_0.3_eV_of_the_valence_band_top_percent": {"O 2p": 61, "Tl 6s": 36, "Tl 6p": 1, "the rest": 2}, "shares_within_0.3_eV_of_the_conduction_band_bottom_percent": {"Tl 6p": 46, "O 2p": 25, "Tl 6s": 2, "Se 4p": 1, "the rest": 25}, "shares_of_the_highest_filled_state_percent": {"O 2p": 61, "Tl 6s": 36, "Tl 6p": 1, "the rest": 2}, "shares_of_the_lowest_empty_state_percent": {"Tl 6p": 34, "O 2p": 30, "Tl 6s": 5, "Se 4p": 1, "the rest": 30}}, "structure": {"cell": {"a": 10.385, "b": 5.997, "c": 8.216, "beta": 113.03}, "sites": [["Tl", "2a", 0, 0, 0], ["Tl", "2a", 0.1974, 0, 0.5825], ["Tl", "2a", 0.3905, 0, 0.201], ["H", "2a", 0.6663, 0, 0.5976], ["Se", "2a", 0.6211, 0, 0.8419], ["Se", "2a", 0.7773, 0, 0.3695], ["O", "2a", 0.4746, 0, 0.8694], ["O", "2a", 0.5723, 0, 0.6127], ["O", "2a", 0.8114, 0, 0.5856], ["O", "2a", 0.9224, 0, 0.3341], ["O", "4b", 0.1847, 0.2732, 0.2855], ["O", "4b", 0.2133, 0.2728, 0.9104]], "relaxed_in": "r²SCAN", "starting_structure": "a guess, made by putting other elements into another crystal's structure, and relaxing or resizing it with learned potentials"}, "ground_state": {"method": "r²SCAN", "program": "our DFT code", "energy_above_hull_meV_per_atom": 5, "magnetic_order": "none"}, "notes_on_the_results": {"notes": ["What a shell has below the lowest energy that is counted, as in the 2s bands of N, O and F, is left out, so its count can be short. That limit may run through a band here, so the marks and centres of H 1s may depend on it."]}, "run_times": {"this_property": ["Our DFT code, r²SCAN single point with density of states (14 atoms, 100 k-points, 968-point k-mesh for the density of states): 77 s on 16 vCPUs (Intel Xeon)."]}}